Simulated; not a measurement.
{"property": "energy of slip along a plane", "host": "NiGe", "host_structure": "MnP-type", "slip": "slip by [0 1 0] on (1 0 1)", "series": ["The slip by [0 1 0] on (1 0 1) in MnP-type crystals", "Slip in MnP-type NiGe"], "definition": "It's the generalised stacking-fault energy: the excess over the perfect crystal, for each unit of area, as the crystal above a plane slips on that below. Its highest value is the unstable fault energy, and isn't a dislocation's Peierls barrier. On the straight path the atoms and the cell relax only along the normal. Its second half mirrors its first. On the free path they also relax sideways, at right angles to the vector. No atom relaxes along the vector, and the plane keeps its smallest cell, so a lower route may exist. This slip was chosen for its wide gap and short vector, and needn't be one that the crystal uses. Where the plane has unlike gaps between its layers of atoms, the curve is for one of them, which the structure shows.", "method": "r²SCAN, with plane waves and PAW, in a leaning periodic cell of 48 atoms with no vacuum, and one slip plane in its 24 Å. The learned potential PET-MAD mapped 143 shifts, up to 1.2 Å to either side of the straight path, in each of 3 gaps between atomic planes, and chose the gap. Its lowest route gave the free path's starts. The plane waves faded out smoothly about a cutoff of 480 eV, with Gaussian smearing of 0.2 eV, and energies are taken to zero width. It was relaxed on 10×4×1 k-points, and its energy is on 16×7×2 (generalised). The DFT code's search for lower electronic states ran on each final structure, on the coarser mesh, and included magnetic ones. PBEsol, RPBE and LDA repeated the highest points as single points on r²SCAN's structures, at 360, 360 and 360 eV. The structures were scaled by 0.997 for PBEsol, 1.020 for RPBE and 0.987 for LDA, which brings the pure host to that functional's own volume. There is no spin–orbit coupling, and no vibration or temperature. Neighbours are listed out to 2.84 Å, or to 1.22 times the nearest one's distance if that is more.", "known_errors": "The energy of slip hasn't been checked against measurements. Cells half as long again moved six curves' tops by 0.3% on average. A search on a wider grid, with about four times the points, found no lower unbroken path for any of 20 curves drawn at random.", "geometry_r2SCAN": {"vector_in_the_printed_cells_ang": [-3.446, 0.0, 0.0], "its_length_ang": 3.446, "gap_between_the_atomic_planes_ang": 1.471}, "straight_path": {"highest_energy_mJ_per_m2": {"r2SCAN": 1259, "PBEsol": 1308, "RPBE": 1045, "LDA": 1365}, "agreement": "The methods agree on the sign. They span 320, or 26% of their mean size.", "its_share_of_the_vector": 0.5, "steepest_slope_r2SCAN_GPa": 10.96, "curve_r2SCAN": {"share_of_the_vector": [0.083, 0.167, 0.25, 0.333, 0.417, 0.5], "energy_mJ_per_m2": [156, 458, 755, 1009, 1191, 1259], "restoring_stress_GPa": [9.28, 10.76, 9.61, 7.71, 4.42, 0.0], "expansion_along_the_normal_ang": [0.04, 0.11, 0.19, 0.27, 0.33, 0.36], "shortest_distance_across_the_plane_ang": ["Ge–Ni 2.32", "Ge–Ni 2.28", "Ge–Ni 2.27", "Ge–Ni 2.27", "Ge–Ni 2.28", "Ni–Ge 2.28"]}, "at_the_highest_point_r2SCAN": {"on_the_coarser_mesh_mJ_per_m2": 1251, "nearest_inequivalent_atoms": [{"element": "Ge", "height_ang": -3.2, "neighbours_ang": "1 Ni at 2.326, 2 Ni at 2.394, 1 Ni at 2.418, 2 Ni at 2.458, 2 Ge at 2.762", "bader_charge_e": 0.17}, {"element": "Ge", "height_ang": -2.57, "neighbours_ang": "3 Ni at 2.309, 2 Ni at 2.455, 1 Ni at 2.478", "bader_charge_e": 0.2}, {"element": "Ge", "height_ang": -1.47, "neighbours_ang": "2 Ni at 2.363, 1 Ni at 2.386, 2 Ni at 2.570", "bader_charge_e": 0.19}, {"element": "Ge", "height_ang": -1.13, "neighbours_ang": "1 Ni at 2.278, 1 Ni at 2.322, 2 Ni at 2.390, 1 Ni at 2.470, 2 Ge at 2.762", "bader_charge_e": 0.13}, {"element": "Ni", "height_ang": -1.05, "neighbours_ang": "1 Ge at 2.278, 2 Ge at 2.309, 1 Ge at 2.322, 1 Ge at 2.386, 1 Ni at 2.667, 1 Ni at 2.702", "bader_charge_e": -0.2}, {"element": "Ni", "height_ang": -1.01, "neighbours_ang": "2 Ge at 2.363, 2 Ge at 2.390, 1 Ge at 2.418, 1 Ni at 2.581, 1 Ni at 2.687", "bader_charge_e": -0.23}], "cell_ang": [[3.446, 0.0, 0.0], [0.0, 7.871, 0.0], [-1.723, -2.114, 23.873]], "atoms_ang": ["Ni 0.862 6.674 0.779", "Ni 2.585 2.775 0.807", "Ge 0.862 1.124 0.907", "Ge 0.862 4.324 1.592", "Ge 2.585 6.425 2.418", "Ge 2.585 1.754 3.069", "Ni 0.862 0.103 3.178", "Ni 2.585 4.075 3.226", "Ni 0.862 2.387 4.671", "Ni 2.585 6.358 4.743", "Ge 0.862 4.707 4.852", "Ge 0.862 0.037 5.507", "Ge 2.585 2.137 6.296", "Ge 2.585 5.337 7.057", "Ni 0.862 3.686 7.094", "Ni 2.585 -0.213 7.141", "Ni 0.862 5.970 8.617", "Ni 2.585 2.070 8.591", "Ge 0.862 0.419 8.777", "Ge 0.862 3.620 9.402", "Ge 2.585 5.720 10.507", "Ge 2.585 1.050 10.840", "Ni 0.862 -0.602 10.968", "Ni 2.585 3.370 10.920", "Ni -0.862 1.682 13.029", "Ni 0.862 5.653 12.980", "Ge -0.862 4.002 13.108", "Ge -0.862 -0.668 13.441", "Ge 0.862 1.432 14.546", "Ge 0.862 4.633 15.172", "Ni -0.862 2.981 15.357", "Ni 0.862 -0.918 15.332", "Ni -0.862 5.265 16.808", "Ni 0.862 1.366 16.855", "Ge -0.862 -0.286 16.891", "Ge -0.862 2.915 17.652", "Ge 0.862 5.015 18.442", "Ge 0.862 0.345 19.097", "Ni -0.862 -1.306 19.206", "Ni 0.862 2.665 19.278", "Ni -0.862 0.977 20.722", "Ni 0.862 4.949 20.770", "Ge -0.862 3.297 20.880", "Ge -0.862 -1.373 21.531", "Ge 0.862 0.727 22.357", "Ge 0.862 3.928 23.042", "Ni -0.862 2.277 23.141", "Ni 0.862 -1.623 23.170"]}}, "free_path": "It leapt 2.3 Å sideways between two points, past a ridge that wasn't calculated, so it gives no barrier.", "perfect_crystal_r2SCAN": {"space_group": "Pnma (62)", "unstrained_cell_to_which_the_indices_refer": {"a_ang": 5.31, "b_ang": 3.446, "c_ang": 5.809, "alpha": 90.0, "beta": 90.0, "gamma": 90.0}, "bulk_modulus_at_fixed_shape_and_sites_GPa": 160, "atoms": [{"element": "Ni", "neighbours_ang": "1 Ge at 2.325, 2 Ge at 2.389, 2 Ge at 2.443, 1 Ge at 2.487, 2 Ni at 2.738, 2 Ni at 2.825", "bader_charge_e": -0.16}, {"element": "Ge", "neighbours_ang": "1 Ni at 2.325, 2 Ni at 2.389, 2 Ni at 2.443, 1 Ni at 2.487", "bader_charge_e": 0.16}]}, "run_times": ["r²SCAN relaxation of the perfect crystal, in the DFT code (8 atoms): 124 s on 8 vCPUs (AMD EPYC).", "a search of paths of slip on the learned potential PET-MAD (24 atoms): 95 s on 16 vCPUs (Intel Xeon).", "r²SCAN single points of the perfect crystal, in the DFT code (48 atoms): 1,218 s on 8 vCPUs (AMD EPYC 9755).", "r²SCAN relaxations and single points along a slip, in the DFT code, 18 runs (48 atoms): 302 to 2,098 s each on 16 vCPUs (AMD EPYC, AMD EPYC 9755, Intel Xeon).", "PBEsol search for the perfect crystal's volume, in the DFT code (8 atoms): 33 s on 8 vCPUs (AMD EPYC).", "PBEsol single points on r²SCAN's structures, in the DFT code (48 atoms): 505 s on 16 vCPUs (AMD EPYC).", "RPBE search for the perfect crystal's volume, in the DFT code (8 atoms): 63 s on 8 vCPUs (AMD EPYC 9755).", "RPBE single points on r²SCAN's structures, in the DFT code (48 atoms): 410 s on 16 vCPUs (AMD EPYC).", "LDA search for the perfect crystal's volume, in the DFT code (8 atoms): 32 s on 8 vCPUs (AMD EPYC).", "LDA single points on r²SCAN's structures, in the DFT code (48 atoms): 395 s on 16 vCPUs (AMD EPYC)."]}